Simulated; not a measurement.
{"material": "P6/mmm TaB₂(0001) on R3m InSe(0001)", "family": "metals on semiconductors and insulators", "design": {"substrate": "InSe R3m", "film": "TaB2", "fit": 1}, "method": "One abrupt interface between two stoichiometric slabs in vacuum, at 0 K, with the film strained to the substrate. Indices are on the axes of each space group's standard setting. Each crystal was relaxed beforehand in r²SCAN+rVV10 in VASP. The learned potential PET-MAD ranked its faces and endings, and with D3 chose the arrangement, and but for magnetic metals and some other magnets set the film's thinning and inner displacements and each slab's far face, which DFT holds as they are. r²SCAN+rVV10 in our DFT code (PAW, 480 eV, dipole correction) relaxed up to 6 Å on each side of the interface, and the same atoms of each slab alone, for up to three pairs of endings. The values are those of the pair with the highest work of separation less the cost of its two cuts, which is the potential's less what the bare slabs gain in DFT. Band edges are those of the unstrained bulk crystals in HSE06, plus any spin–orbit shift from r²SCAN in VASP, lined up by the atoms' potentials in each slab's middle, and followed to the interface along any field there.", "check_against_measurements": {"summary": "The barriers were compared with published measurements on 249 pairs, whatever face was measured and with a pair's two barriers related by its measured gap, and were 0.45 eV off for electrons and 0.53 for holes (root mean square), with the largest misses on wide gaps. Their differences between two substrates under one metal beat predicting none, though for electrons only narrowly without the gaps of over 5 eV, but those between two metals on one substrate didn't: they were 0.44 eV off against 0.38, though 70% of those measured at 0.2 eV or more had the right sign. The works were compared with those of 62 pairs, mostly from liquid drops on ceramics or glass and then raised by 28% (the median by which the solid metals' calculated surface energies exceed their liquids' measured surface tensions), and were 0.76 J/m² too high on average, most of all on nitrides, SiC and diamond, and their differences were worse than predicting none (1.04 against 0.54 J/m²). The dipole is unchecked. Where two metals' barriers were calculated to differ by 0.65 eV or more, the measured difference was typically a third of that, so a ranking of metals is the calculation's, and may not hold in real contacts. The 25 electron barriers that were calculated at 0.6 eV or less, with 1.5 eV or more for holes, were 0.5 eV too low on average. About a fifth of the library was added after this comparison: most of its magnets, ordered alloys and semimetals, every crystal of over 24 atoms, and those with Pr, Nd or a noble gas. Eleven electron barriers with those metals, seven of them Cr's, were then 0.77 eV off, or 0.43 without Cr on BN, which was 2.2 eV too low. Three more were stopped unfinished.", "properties": {"electron barrier": {"bar": "missed, with an error in a change of substrate of 0.63 eV, against a bar of 0.40 and 1.31 for predicting no change", "least_change_taken_as_resolved": "0.65 eV"}, "hole barrier": {"bar": "missed, with an error in a change of substrate of 0.80 eV, against a bar of 0.40 and 1.71 for predicting no change", "least_change_taken_as_resolved": "0.8 eV"}}, "failed": {"a barrier's change between two metals on one substrate": "an error of 0.44 eV, against a bar of 0.40 and 0.38 for predicting no change", "work of separation": "an error in a change of 1.04 J/m², against a bar of 0.45 and 0.54 for predicting no change"}}, "known_limit": "Against measurements of liquid metals on crystals with a gap, this method's works of separation did worse than predicting no change. They are those of ideal, clean faces, and can be many times the measured ones, above all on diamond, SiC and nitrides. Our DFT code often warns that a k-mesh, which is shifted off Γ, lacks the crystal's symmetry. For 107 bulk crystals with that warning, the HSE06 gaps were within 0.1 eV of VASP's. Its effect on the slabs is untested.", "warnings": ["Nothing tests how far the two crystals would react in time, or whether this interface could be grown. Other faces, endings or oxygen contents can give very different values."], "caution": "Some of these results are doubtful; see the notes after them.", "substrate": {"formula": "InSe", "space_group": "R3m", "lattice_lengths_A": [4.022, 4.022, 25.297], "face": "(0001)", "cells_in_the_ending": 1, "outer_planes_before_relaxing": "Se, In at 1.3 Å", "on_the_relaxed_bare_face": "each element's outermost atom lies at a depth of 0.0 Å for Se and 1.3 Å for In", "hse06_gap_eV": 1.12, "r2scan_rvv10_gap_without_spin_orbit_coupling_eV": 0.8, "spin_orbit_coupling_included": true, "bare_ionisation_energy_eV": 5.68, "bare_electron_affinity_eV": 4.55}, "film": {"formula": "TaB2", "space_group": "P6/mmm", "lattice_lengths_A": [3.082, 3.082, 3.31], "face": "(0001)", "cells_in_the_ending": 1, "outer_planes_before_relaxing": "Ta, B₂ at 1.7 Å", "on_the_relaxed_bare_face": "each element's outermost atom lies at a depth of 0.0 Å for Ta and 1.5 Å for B", "note": "The lattice lengths are the unstrained crystal's, and the bare levels the strained film's.", "bare_work_function_eV": 4.92}, "fit": "7 cells of TaB₂(0001) on 4 of InSe(0001), with [5-1-40] along [1-210], in 56.0 Å² and 132 atoms; the film is strained by −1.4% and −1.4% in the plane and +1.3% along its normal", "values": {"electron_barrier_eV": 0.57, "hole_barrier_eV": 0.55, "work_of_separation_J_per_m2": 1.81, "shortest_distance_across_A": 2.52, "interface_dipole_eV": -0.2}, "standard_errors": {}, "definitions": {"electron_barrier_eV": "The substrate's conduction edge less the Fermi level.", "hole_barrier_eV": "The Fermi level less the substrate's valence edge.", "work_of_separation_J_per_m2": "The energy to part the interface into two relaxed slabs, with the film still strained.", "shortest_distance_across_A": "The shortest distance between an atom of the substrate and one of the film.", "interface_dipole_eV": "How far joining raises the film's levels against the substrate's, from where a common vacuum level puts them."}, "search": ["the learned potential PET-MAD, with D3's dispersion, relaxed 32 placings of 2 pairs of endings, and has a work of separation of 1.98 J/m² for this one", "InSe ends, before relaxing and in one cell of its face, in Se, In at 1.3 Å", "TaB₂ ends, before relaxing and in one cell of its face, in Ta, B₂ at 1.7 Å"], "other_endings": [], "bonding": "shortest distance across 2.52 Å (Ta–Se, the film's atom first); contacts within 1.17 times their covalent radii and 0.7 Å of both atoms' shortest: Ta–Se 21.4 per nm² at 2.52–2.77 Å", "structure": {"cell_A": [[8.044, 0.0, 0.0], [-4.022, 6.966, 0.0], [0.0, 0.0, 50.4]], "symbols": "Se In In Se Se In In Se Se In In Se Se In In Se Se In In Se Se In In Se Se In In Se Se In In Se Se In In Se Se In In Se Se In In Se Se In In Se B B Ta B B Ta B B Ta B B Ta B B Ta B B Ta B B Ta B B Ta B B Ta B B Ta B B Ta B B Ta B B Ta B B Ta B B Ta B B Ta B B Ta B B Ta B B Ta B B Ta B B Ta B B Ta B B Ta B B Ta B B Ta B B Ta B B Ta B B Ta", "substrate_atoms": 48, "positions_from_the_learned_potential_A": [[2.02, 3.49, 7.11], [0.0, 2.33, 8.39], [-0.0, 2.32, 11.18], [4.02, 0.0, 12.45], [-0.0, 2.32, 15.56], [2.01, 1.16, 16.83], [2.01, 1.16, 19.61], [0.0, 2.32, 20.88], [2.01, 1.16, 23.99], [-0.0, 0.04, 25.3], [-0.26, 2.16, 27.6], [-1.41, 5.52, 29.8], [4.03, 0.01, 7.11], [-2.01, 5.81, 8.39], [-2.01, 5.81, 11.18], [2.01, 3.48, 12.45], [-2.01, 5.81, 15.56], [0.0, 4.64, 16.83], [0.0, 4.64, 19.61], [-2.01, 5.81, 20.88], [-0.0, 4.64, 23.99], [-2.01, 3.5, 25.33], [4.4, 5.11, 27.58], [1.91, 1.76, 29.78], [-2.01, 3.49, 7.11], [4.03, 2.33, 8.39], [4.02, 2.32, 11.18], [8.04, 0.0, 12.45], [4.02, 2.32, 15.56], [6.03, 1.16, 16.83], [6.03, 1.16, 19.61], [4.02, 2.32, 20.88], [6.03, 1.16, 23.99], [4.02, 0.03, 25.28], [3.78, 2.15, 27.51], [2.26, 6.03, 29.79], [0.0, 0.01, 7.11], [2.02, 5.81, 8.39], [2.01, 5.81, 11.18], [6.03, 3.48, 12.45], [2.01, 5.81, 15.56], [4.02, 4.64, 16.83], [4.02, 4.64, 19.61], [2.01, 5.81, 20.88], [4.02, 4.64, 23.99], [2.02, 3.5, 25.3], [0.47, 5.11, 27.53], [5.63, 2.28, 29.8], [2.1, 6.22, 43.29], [3.82, 6.55, 43.29], [3.25, 4.89, 41.64], [2.1, 6.22, 39.97], [3.82, 6.55, 39.97], [3.25, 4.89, 38.31], [2.1, 6.22, 36.63], [3.82, 6.55, 36.63], [3.25, 4.89, 34.96], [2.11, 6.22, 33.33], [3.83, 6.55, 33.32], [3.25, 4.88, 31.83], [3.25, 0.25, 43.29], [4.97, 0.58, 43.29], [0.38, 5.89, 41.64], [3.25, 0.25, 39.97], [4.97, 0.58, 39.97], [0.38, 5.89, 38.31], [3.25, 0.25, 36.63], [4.97, 0.58, 36.63], [0.37, 5.9, 34.95], [3.25, 0.25, 33.28], [4.97, 0.58, 33.28], [0.39, 5.84, 31.74], [0.38, 1.24, 43.29], [2.1, 1.57, 43.29], [-2.5, 6.88, 41.64], [0.37, 1.24, 39.97], [2.1, 1.57, 39.97], [-2.5, 6.88, 38.31], [0.38, 1.24, 36.63], [2.1, 1.58, 36.63], [-2.49, 6.88, 34.95], [0.36, 1.25, 33.32], [2.09, 1.57, 33.33], [-2.48, 6.9, 31.73], [5.55, 2.24, 43.29], [-0.77, 2.57, 43.29], [6.7, 0.91, 41.64], [5.55, 2.24, 39.97], [-0.77, 2.57, 39.97], [6.7, 0.91, 38.31], [5.55, 2.24, 36.63], [-0.77, 2.57, 36.63], [6.69, 0.91, 34.95], [5.55, 2.23, 33.32], [-0.78, 2.57, 33.33], [6.68, 0.89, 31.73], [2.67, 3.23, 43.29], [4.4, 3.56, 43.29], [3.82, 1.9, 41.64], [2.67, 3.23, 39.97], [4.4, 3.56, 39.97], [3.82, 1.91, 38.31], [2.67, 3.23, 36.63], [4.4, 3.57, 36.63], [3.83, 1.9, 34.95], [2.67, 3.23, 33.34], [4.41, 3.55, 33.34], [3.82, 1.95, 31.74], [-0.2, 4.23, 43.29], [1.53, 4.56, 43.29], [0.95, 2.9, 41.64], [-0.2, 4.23, 39.97], [1.52, 4.56, 39.97], [0.95, 2.9, 38.31], [-0.2, 4.23, 36.63], [1.52, 4.56, 36.63], [0.95, 2.9, 34.96], [-0.21, 4.24, 33.34], [1.52, 4.56, 33.34], [0.95, 2.91, 31.83], [4.97, 5.22, 43.29], [-1.35, 5.55, 43.29], [-1.92, 3.89, 41.64], [4.97, 5.22, 39.97], [-1.35, 5.56, 39.97], [-1.92, 3.9, 38.31], [4.97, 5.22, 36.63], [-1.35, 5.56, 36.63], [-1.92, 3.9, 34.96], [4.98, 5.22, 33.33], [-1.35, 5.57, 33.32], [-1.92, 3.9, 31.75]], "relaxed_positions_A": [[2.02, 3.49, 7.11], [0.0, 2.33, 8.39], [0.0, 2.32, 11.18], [4.02, 0.0, 12.45], [0.0, 2.32, 15.56], [2.01, 1.16, 16.83], [2.01, 1.16, 19.61], [0.0, 2.32, 20.88], [2.01, 1.16, 23.99], [-0.01, 0.03, 25.33], [-0.25, 2.1, 27.63], [-1.37, 5.53, 29.78], [4.03, 0.01, 7.11], [-2.01, 5.81, 8.39], [-2.01, 5.81, 11.18], [2.01, 3.48, 12.45], [-2.01, 5.81, 15.56], [0.0, 4.64, 16.83], [0.0, 4.64, 19.61], [-2.01, 5.81, 20.88], [0.0, 4.64, 23.99], [-2.01, 3.48, 25.35], [4.42, 5.09, 27.63], [1.89, 1.81, 29.74], [-2.01, 3.49, 7.11], [4.03, 2.33, 8.39], [4.02, 2.32, 11.18], [8.04, 0.0, 12.45], [4.02, 2.32, 15.56], [6.03, 1.16, 16.83], [6.03, 1.16, 19.61], [4.02, 2.32, 20.88], [6.03, 1.16, 23.99], [4.03, 0.02, 25.28], [3.76, 2.11, 27.47], [2.29, 6.02, 29.76], [0.0, 0.01, 7.11], [2.02, 5.81, 8.39], [2.01, 5.81, 11.18], [6.03, 3.48, 12.45], [2.01, 5.81, 15.56], [4.02, 4.64, 16.83], [4.02, 4.64, 19.61], [2.01, 5.81, 20.88], [4.02, 4.64, 23.99], [2.02, 3.49, 25.27], [0.5, 5.08, 27.53], [5.59, 2.31, 29.77], [2.1, 6.23, 43.33], [3.82, 6.56, 43.33], [3.25, 4.91, 41.68], [2.1, 6.24, 40.02], [3.82, 6.57, 40.02], [3.25, 4.91, 38.35], [2.1, 6.24, 36.68], [3.82, 6.57, 36.68], [3.25, 4.9, 35.03], [2.11, 6.24, 33.34], [3.84, 6.56, 33.32], [3.23, 4.92, 31.82], [3.25, 0.26, 43.33], [4.97, 0.59, 43.33], [0.38, 5.9, 41.68], [3.25, 0.27, 40.02], [4.97, 0.6, 40.02], [0.38, 5.9, 38.35], [3.25, 0.27, 36.68], [4.97, 0.6, 36.68], [0.38, 5.92, 35.01], [3.24, 0.27, 33.29], [4.98, 0.6, 33.29], [0.4, 5.86, 31.72], [0.38, 1.26, 43.33], [2.1, 1.59, 43.33], [-2.5, 6.9, 41.68], [0.37, 1.26, 40.02], [2.1, 1.59, 40.02], [-2.5, 6.9, 38.35], [0.38, 1.26, 36.68], [2.1, 1.59, 36.68], [-2.5, 6.9, 35.03], [0.36, 1.26, 33.32], [2.09, 1.59, 33.34], [-2.46, 6.91, 31.68], [5.55, 2.25, 43.33], [-0.77, 2.58, 43.33], [6.7, 0.93, 41.68], [5.55, 2.26, 40.02], [-0.77, 2.59, 40.02], [6.7, 0.93, 38.35], [5.55, 2.26, 36.68], [-0.77, 2.59, 36.68], [6.7, 0.93, 35.02], [5.55, 2.24, 33.34], [-0.78, 2.6, 33.32], [6.67, 0.93, 31.69], [2.68, 3.25, 43.33], [4.4, 3.58, 43.33], [3.82, 1.92, 41.68], [2.67, 3.25, 40.02], [4.4, 3.58, 40.02], [3.82, 1.92, 38.35], [2.67, 3.25, 36.68], [4.4, 3.58, 36.68], [3.82, 1.91, 35.01], [2.67, 3.24, 33.36], [4.41, 3.57, 33.34], [3.8, 1.97, 31.73], [-0.2, 4.24, 43.33], [1.53, 4.57, 43.33], [0.95, 2.92, 41.68], [-0.2, 4.25, 40.02], [1.52, 4.58, 40.02], [0.95, 2.92, 38.35], [-0.2, 4.25, 36.68], [1.52, 4.58, 36.68], [0.95, 2.92, 35.03], [-0.21, 4.26, 33.33], [1.53, 4.59, 33.36], [0.97, 2.91, 31.83], [4.97, 5.24, 43.33], [-1.35, 5.57, 43.33], [-1.92, 3.91, 41.68], [4.97, 5.24, 40.02], [-1.35, 5.57, 40.02], [-1.92, 3.91, 38.35], [4.97, 5.24, 36.68], [-1.35, 5.57, 36.68], [-1.92, 3.91, 35.04], [4.98, 5.24, 33.32], [-1.35, 5.59, 33.34], [-1.93, 3.92, 31.72]], "largest_force_eV_per_A": 0.021}, "notes_on_the_results": {"warnings": ["The joined cell has rearranged, moving an atom of Se in InSe by 3.4 Å, and another search could end elsewhere."]}, "run_times": ["structure search with the learned potential PET-MAD and D3 (132 atoms): 226 s on 16 vCPUs (AMD EPYC).", "r²SCAN+rVV10 potentials and edges of a bulk crystal in our DFT code (4 atoms): 8 s on 16 vCPUs (Intel Xeon).", "HSE06 band edges of a bulk crystal in our DFT code (4 atoms): 13 s on 16 vCPUs (AMD EPYC).", "r²SCAN+rVV10 relaxation of a slab in our DFT code, 3 runs (48 to 132 atoms): 25 to 337 s each on 16 vCPUs (AMD EPYC, Intel Xeon).", "r²SCAN+rVV10 single point of a slab in our DFT code (132 atoms): 396 s on 60 vCPUs (Intel Xeon).", "r²SCAN+rVV10 single point of a slab in our DFT code, 2 runs (48 to 84 atoms): 77 to 104 s each on 16 vCPUs (AMD EPYC)."]}